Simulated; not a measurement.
{"material": "amorphous Si₅₀Sr₄₁Ti₉ oxide", "family": "silicate, aluminate and oxynitride glasses", "design": {"Al": 0, "Mg": 0, "Sr": 41, "La": 0, "Y": 0, "Sc": 0, "Ta": 0, "Ti": 9, "nitrogen": 0}, "nominal_atomic_percent": {"Si": 19.3, "Sr": 15.83, "Ti": 3.48, "O": 61.39}, "method": "One small cell of this glass, which a learned potential quenched from the melt. r²SCAN in the DFT code relaxed the atoms without spin, in a cell whose volume the potential had set, and HSE06 was run on the result. A gap lies between a cell's highest filled and lowest empty levels at Γ, so tail and defect states count. The formation energy is from the elements' crystals and O₂ and N₂ molecules, with no correction. The quench is many orders of magnitude faster than any real melt's, and the glass has no hydrogen or pores, so a deposited film may be denser or lighter. This composition may crystallise or unmix when it is really melted.", "check_against_measurements": "None of these values has been checked against measurements.", "atoms_in_the_cell": {"O": 49, "Si": 16, "Sr": 13, "Ti": 2}, "shows_crystalline_order": false, "formation_energy_ev_per_atom": -3.119, "r2scan_gap_ev": 3.106, "hse06_gap_ev": 4.46, "relaxation": {"converged": true, "steps": 7, "energy_change_ev": -0.141, "largest_force_left_ev_per_angstrom": 0.066}, "structure_from_the_learned_potential": {"cubic_cell_side_angstrom": 10.632, "positions_angstrom": {"O": [[3.743, 1.461, 9.53], [2.876, 10.254, 2.368], [8.876, 4.639, 9.923], [4.579, 3.015, 1.375], [3.848, 8.968, 0.312], [10.041, 7.748, 2.819], [1.804, 3.147, 1.856], [8.16, 6.446, 1.636], [2.8, 6.517, 8.905], [7.708, 2.885, 4.794], [9.691, 6.741, 8.482], [0.836, 4.807, 9.283], [4.823, 6.188, 7.281], [10.472, 6.365, 0.457], [3.059, 2.415, 4.461], [3.389, 8.468, 7.362], [5.37, 6.896, 1.099], [3.567, 4.938, 2.755], [3.9, 1.825, 6.995], [8.833, 5.045, 3.826], [7.427, 1.808, 10.351], [4.595, 6.657, 4.665], [0.348, 9.554, 8.688], [6.287, 5.202, 2.881], [8.6, 2.946, 2.192], [6.451, 9.331, 0.286], [3.296, 3.895, 8.498], [7.202, 7.444, 6.704], [5.058, 4.27, 5.719], [6.34, 0.702, 2.976], [1.01, 8.38, 4.777], [2.975, 4.859, 0.251], [9.199, 8.658, 0.443], [10.536, 0.619, 0.568], [8.305, 2.65, 7.807], [1.368, 8.755, 0.756], [4.772, 0.4, 4.999], [7.205, 0.331, 8.051], [10.308, 2.836, 4.287], [2.565, 5.652, 5.953], [5.22, 8.922, 3.308], [9.871, 10.269, 3.691], [7.026, 9.681, 5.056], [5.831, 2.849, 8.554], [2.231, 0.264, 5.748], [5.278, 7.704, 9.227], [9.258, 8.41, 5.427], [7.412, 7.278, 4.02], [3.044, 7.548, 2.453]], "Si": [[4.082, 7.284, 8.182], [7.674, 5.974, 3.136], [5.312, 8.22, 0.171], [3.446, 1.284, 5.518], [4.182, 5.594, 5.869], [10.036, 5.686, 9.616], [7.258, 1.812, 8.722], [3.218, 3.871, 1.529], [10.245, 8.756, 4.119], [2.759, 8.878, 1.564], [8.864, 3.355, 3.753], [4.215, 2.53, 8.438], [9.512, 7.324, 1.358], [7.631, 8.149, 5.36], [5.838, 10.208, 3.996], [2.471, 4.988, 9.375]], "Sr": [[1.565, 4.396, 4.19], [10.345, 3.003, 0.383], [4.84, 0.649, 0.891], [8.241, 0.264, 1.584], [8.63, 0.978, 5.956], [3.274, 8.785, 4.789], [7.752, 8.66, 8.748], [0.85, 7.445, 7.044], [6.858, 4.127, 0.547], [2.514, 10.523, 8.165], [5.452, 2.993, 3.778], [1.186, 1.069, 3.243], [7.167, 4.683, 6.908]], "Ti": [[4.609, 6.514, 2.797], [0.097, 9.631, 10.461]]}}, "structure_relaxed_by_dft": {"cubic_cell_side_angstrom": 10.632, "positions_angstrom": {"O": [[3.687, 1.464, 9.503], [2.826, 10.246, 2.378], [8.927, 4.637, 9.961], [4.595, 3.023, 1.377], [3.898, 9.003, 0.35], [10.055, 7.723, 2.851], [1.821, 3.188, 1.829], [8.187, 6.429, 1.656], [2.805, 6.515, 8.898], [7.71, 2.892, 4.82], [9.772, 6.779, 8.57], [0.875, 4.789, 9.315], [4.822, 6.194, 7.269], [10.52, 6.34, 0.525], [3.056, 2.42, 4.43], [3.378, 8.477, 7.389], [5.371, 6.919, 1.129], [3.58, 4.946, 2.756], [3.866, 1.811, 6.976], [8.814, 5.051, 3.864], [7.431, 1.811, 10.344], [4.541, 6.633, 4.667], [0.296, 9.608, 8.676], [6.291, 5.202, 2.901], [8.569, 2.952, 2.209], [6.488, 9.32, 0.266], [3.311, 3.895, 8.474], [7.207, 7.484, 6.709], [5.019, 4.251, 5.712], [6.325, 0.696, 2.953], [0.999, 8.364, 4.801], [3.059, 4.87, 0.227], [9.218, 8.632, 0.466], [10.523, 0.58, 0.519], [8.293, 2.647, 7.801], [1.423, 8.746, 0.669], [4.722, 0.38, 4.962], [7.236, 0.312, 8.077], [10.307, 2.863, 4.266], [2.536, 5.638, 5.98], [5.199, 8.91, 3.289], [9.894, 10.258, 3.633], [7.0, 9.702, 5.044], [5.818, 2.796, 8.526], [2.193, 0.279, 5.718], [5.275, 7.695, 9.248], [9.232, 8.465, 5.415], [7.391, 7.29, 4.029], [3.029, 7.555, 2.453]], "Si": [[4.088, 7.287, 8.191], [7.673, 5.986, 3.151], [5.335, 8.226, 0.189], [3.421, 1.287, 5.493], [4.149, 5.572, 5.891], [10.094, 5.689, 9.676], [7.267, 1.798, 8.72], [3.243, 3.889, 1.509], [10.251, 8.767, 4.128], [2.772, 8.883, 1.555], [8.855, 3.36, 3.764], [4.204, 2.515, 8.412], [9.541, 7.305, 1.385], [7.613, 8.183, 5.362], [5.811, 10.199, 3.975], [2.509, 4.985, 9.367]], "Sr": [[1.538, 4.443, 4.155], [10.334, 2.96, 0.388], [4.831, 0.672, 0.853], [8.237, 0.224, 1.589], [8.621, 0.97, 5.989], [3.264, 8.79, 4.802], [7.759, 8.658, 8.747], [0.886, 7.452, 7.085], [6.876, 4.124, 0.56], [2.474, 10.55, 8.138], [5.459, 2.986, 3.765], [1.184, 1.1, 3.246], [7.16, 4.601, 6.819]], "Ti": [[4.579, 6.534, 2.819], [0.099, 9.601, 10.445]]}}, "run_times": ["a learned potential's quench at 7 K/ps in LAMMPS, 4 melts to a run, 4 runs (399 atoms): 3,502 to 3,577 s each on 4 vCPUs (AMD EPYC).", "a learned potential's quench of 6 small cells in LAMMPS (80 atoms): 230 s on 4 vCPUs (AMD EPYC).", "r²SCAN relaxation, 6 runs (78 to 80 atoms): 44 to 105 s each on 16 vCPUs (AMD EPYC, Intel Xeon).", "r²SCAN single point, 6 runs (78 to 80 atoms): 7 to 32 s each on 16 vCPUs (AMD EPYC, Intel Xeon).", "HSE06 single point, 6 runs (78 to 80 atoms): 30 to 125 s each on 16 vCPUs (AMD EPYC, Intel Xeon)."]}